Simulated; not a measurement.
{"reaction": "GaF3 + BCl3 → GaClF2 + BCl2F", "what": "Exchange of ligands in the gas: F on Ga changes places with Cl on the B of BCl3.", "about": "One reaction of two uncharged molecules in the gas. The first is a precursor for atomic layer or chemical vapour deposition, a fragment of one or the product of its earlier exchanges, and the other a co-reactant, etchant, by-product or radical that it may meet. Such reactions run where doses overlap, and are only analogues of those on a surface. The reaction was listed by rule, so the same pair may react faster in another way, and its molecules may never have been made. Each is taken as a monomer, though some, such as BH3 and many of Al's, dimerise. Formulas show which atoms are joined, and no multiple bonds.", "method": {"program": "PySCF 2.15.1, in Gaussian basis sets with density fitting. Elements beyond Kr have scalar-relativistic core potentials, and lighter ones no relativity.", "search": "The learned potential OrbMol-v2 searched each molecule's shapes, conformers and spins. It sought the path from random guesses with the bonds half made, and by drawing the free molecules together, and followed each saddle down on both sides. Isomers of one complex are taken to interconvert freely.", "structures": "The lowest few forms of each molecule and the lowest path's saddles were relaxed in ωB97X-D3(BJ), in def2-TZVP with def2-SVP on C and H. So were that path's intermediates, and the reactants' complex and the deepest one where the potential binds them by over 34 kJ/mol, in one whole spin. That functional also gave the harmonic vibrations (by finite differences), the dipoles, the Mayer bond orders and the Hirshfeld charges, whose free atoms are spherical, spin-restricted Hartree–Fock ones.", "energies": "Single points on those structures in def2-TZVPD, with no counterpoise correction. ωB97M-V is the main method, and each molecule has the spin that is lowest in it. Open shells are unrestricted, and so is a singlet saddle, pair's complex or molecule with a partly filled d shell, where ωB97X-D3(BJ) finds that lower. Those states were tested for stability only in that functional, from which the others start. The d⁰ molecules of Cr, Ru and Os were tested too, unless a doubt says otherwise, but are taken as open shells only where all four functionals prefer that by 8 kJ/mol or more, since exact exchange favours it. Other singlet molecules are restricted and untested. r²SCAN has no exact exchange, and usually puts barriers too low. Spin–orbit coupling is left out, but for the levels of free O, OH and halogen atoms, which are from separate first-order PBE0 runs in our DFT code.", "CCSD(T)": "On restricted Hartree–Fock orbitals with a frozen core, in def2-TZVPP, plus MP2's change on going to def2-QZVPP. It isn't extrapolated to a complete basis. Transition metals' outer s and p shells, and the d shells of Ga to Br and In to I, are correlated in these valence bases with no counterpoise correction, which overbinds their saddles and complexes (by up to 26 kJ/mol, or 39%, in a few tests in MP2).", "thermal_terms": "Ideal gases at 1 bar, of rigid rotors with unscaled harmonic vibrations, each in one conformer. The entropy of modes under about 100 cm⁻¹ is damped by Grimme's formula. All the methods share these terms.", "rates": "Transition-state theory from the free reactants over each saddle, with Eckart's tunnelling. That is in series with their meeting, as hard spheres 5 Å across, and with the products' parting, by detailed balance with such a meeting (or for a single product, with its falling apart at kT/h). They're forward rates, in the limit of high pressure, with any complex in a steady state. An error of 10 kJ/mol changes one eightfold at 300 °C. The shared entropies' error can be tenfold too, and isn't in the spread."}, "known_errors": ["Against measurements on small molecules, ωB97M-V missed three of our five marks. Its reaction enthalpies are off by 7 kJ/mol on average (8%) in 27 cases with no transition metal, which passed, and by 20 (24%) in 14 with one, which missed. Its 16 rates of abstraction are off threefold on average, which passed. Its 12 other rates are off twentyfold, and their changes between like cases by 106%, which missed. The worst are its only two of transition metals: Ti(NMe2)4 with NH3 is ten million times too slow, for no known reason, and Fe(CO)4 with H2, which changes spin, 20,000 times too fast. Its 20 activation energies are off by 7 kJ/mol (42%), which missed. In that order CCSD(T), which lacks that Ti case, is off by 6%, 16%, elevenfold, eightfold and 21%. Four more cases have no calculated rate. Nearly all the rates are of silanes and germanes, and none is of Mo, W, Ru, Rh or Ir, nor of an exchange between centres, a silylation, an addition to an oxo or a transfer of O.", "In 47 random cases with a rate, most of them small, a separate search from other random starts gave one over ten times higher in 1 (2%), by 300,000 times, and over ten times lower in 2.", "DFT refines only the potential's lowest saddle for a stage, unless that fails. "], "molecules": {"GaF3": {"spin": "singlet", "reacting_bonds": ["Ga–F 1.73 Å, order 1.06"], "charges_e": ["Ga +0.83"], "dipole_D": 0.02, "symmetry_number": 6}, "BCl3": {"spin": "singlet", "reacting_bonds": ["B–Cl 1.74 Å, order 1.33"], "charges_e": ["B +0.16"], "dipole_D": 0.0, "symmetry_number": 6}, "GaClF2": {"spin": "singlet", "reacting_bonds": ["Ga–Cl 2.09 Å, order 1.22"], "charges_e": ["Ga +0.72"], "dipole_D": 0.96, "symmetry_number": 2}, "BCl2F": {"spin": "singlet", "reacting_bonds": ["B–F 1.32 Å, order 1.27"], "charges_e": ["B +0.25"], "dipole_D": 0.28, "symmetry_number": 2}}, "reaction_enthalpy_at_298_K_kJ_mol": {"ωB97M-V": -96.2, "PW6B95-D3(BJ)": -96.0, "PBE0-D3(BJ)": -93.6, "r²SCAN-D4": -94.7, "CCSD(T)": -93.6, "range": "2.6 kJ/mol, 3% of their mean size", "signs": "agree"}, "of_which_zero_point_kJ_mol": 1.9, "reaction_entropy_at_298_K_J_mol_K": 17.9, "ωB97M-V_reaction_free_energy_at_1_bar_kJ_mol": {"100 °C": -102.8, "200 °C": -104.5, "300 °C": -106.1, "400 °C": -107.7}, "paths": [{"whole_spin": "singlet", "tries": 64, "path": "The lowest found. A lower one may exist.", "stages": [{"no_barrier": "On the potential the free reactants can fall together into the products' complex with no barrier. ωB97X-D3(BJ) single points at 23 places on that approach, from +0 to -134 kJ/mol over those molecules in their lowest spins, show none over 4 kJ/mol, though one between two of them wouldn't show, and that functional and basis tend to bind more than ωB97M-V does."}], "lowest_complexes_found": [{"what": "the products' complex", "enthalpy_over_the_free_reactants_at_298_K_kJ_mol": {"ωB97M-V": -126.6, "PW6B95-D3(BJ)": -123.9, "PBE0-D3(BJ)": -122.3, "r²SCAN-D4": -128.3, "range": "6.0 kJ/mol, 5% of their mean size", "signs": "agree"}, "entropy_at_298_K_J_mol_K": -127.8, "parting": ["Ga–F 4.72 Å, order 0.00", "B–Cl 4.22 Å, order 0.00"], "forming": ["Ga–Cl 2.11 Å, order 1.15", "B–F 1.31 Å, order 1.30"], "other_bonds_between_the_two": ["Ga–Cl 2.57 Å, order 0.27"], "charge_on_the_first_reactants_atoms_e": -0.17}]}], "rates": {"no_saddle": "The methods enter only by the reaction's free energy, so their agreement says nothing of the rate's error.", "°C": [100, 200, 300, 400], "log10_rate_constant_cm3_per_molecule_and_s": {"hard spheres": [-9.5, -9.5, -9.5, -9.4]}, "ωB97M-V_log10_chance_per_collision": [0.0, 0.0, 0.0, 0.0], "ωB97M-V_limited_at_300_°C_by": "the reactants' meeting, so this is only a ceiling, and the need to line up can make the real rate far lower"}, "run_times": ["search over shapes, conformers and spins, with the learned potential OrbMol-v2, 4 runs (4 atoms): 11 to 18 s each on 4 vCPUs (AMD EPYC, Intel Xeon).", "ωB97X-D3(BJ) relaxations and vibrations, and single points in four functionals, in PySCF, 4 runs (4 atoms): 60 to 106 s each on 4 vCPUs (AMD EPYC, Intel Xeon).", "search for a reaction's path, with the learned potential OrbMol-v2 (8 atoms): 87 s on 16 vCPUs (Intel Xeon).", "ωB97X-D3(BJ) single points along a path, in PySCF (8 atoms): 316 s on 8 vCPUs (Intel Xeon).", "ωB97X-D3(BJ) relaxation of a complex, its vibrations, and single points in four functionals, in PySCF, 2 runs (8 atoms): 896 to 1,565 s each on 8 vCPUs (AMD EPYC, Intel Xeon).", "CCSD(T) in a triple-zeta basis, and MP2 in that and a quadruple-zeta one, in PySCF, 3 runs (4 atoms): 59 to 91 s each on 4 vCPUs (AMD EPYC, Intel Xeon).", "CCSD(T) in a triple-zeta basis, and MP2 in that and a quadruple-zeta one, in PySCF (4 atoms): 58 s on 8 vCPUs (AMD EPYC)."]}